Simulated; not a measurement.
{"property": "nucleation of a metal on a surface: a small cluster, flat against heaped", "metal": "Cu", "atoms": 5, "substrate": "4H-SiC(0001), with one H on each top Si atom", "series": ["Cu clusters on 4H-SiC(0001), with one H on each top Si atom, by the number of atoms", "Clusters of 5 atoms on 4H-SiC(0001), with one H on each top Si atom, by the metal", "Clusters of 5 Cu atoms, by the substrate"], "slab": "The slab was cut from the bulk crystal, with 4 bilayers and an H-capped back. The lowest bilayer and its H are held. Its cell has 120 atoms. It ends on a hexagonally stacked bilayer, which is one of this polytype's two sorts of terrace.", "method": "Plane-wave PAW DFT, with a dipole correction, a 2×2 k-mesh and 0.03 eV of Gaussian smearing, from which the energies are extrapolated to none. r²SCAN+rVV10 (cutoff 510 eV) chose the structures. PBEsol (510 eV) and rev-vdW-DF2 (510 eV) relaxed those again wherever they give a value, with no wider search. All are on r²SCAN+rVV10's lattice. In the DFT code each final energy had a search for lower electronic states with collinear spins, which doesn't try every magnetic order. There is no spin–orbit, zero-point or thermal term, and no vibrations were calculated. The free atom is in each method's lowest state, which needn't be the real atom's.", "search": "The learned potentials PET-MAD-S v1.6.0 and PET-OMat-S v1.0.0 (with D3) and a third one relaxed 470 random, grown and altered starts, and any that split or came within 4.3 Å of its periodic image was dropped. r²SCAN+rVV10 at 450 eV on a 1×1 k-mesh shifted off Γ began to relax 21 of their low structures, and went on with 9, of which 4 had the full settings. A potential also chose some of the relaxations' steps, but every structure here ends on DFT's own forces (at most 0.06 eV/Å, or 0.08 in the other relaxed methods). In PBEsol the lone adatom is a lower one, at another site or spin than the one that is printed, from a separate search for its diffusion in the same cell. The clusters had no such search, so that is left out of the agreement on the binding's sign.", "definitions": "A cluster is heaped if an atom sits on top of others, or stands over 1.2 Å above one and clearly further from the slab, so an upright one counts. Any other is called flat, and can be tilted, puckered or even three-dimensional. Either may be a saddle. One under which a bond of the slab has parted counts apart, as reacted. Reactions, alloying and defects weren't searched for. But for their difference, the energies are of the lower of flat and heaped, and a positive binding is a gain.", "known_errors": "This method missed our own marks against measurements. In r²SCAN+rVV10, dimers' binding on metals had a median error of 47% (0.09 eV; always guessing the measured median gives 34%), too strong in 6 of 14, with the right sign in 10 of 11 changes over 0.1 eV. Lone atoms' binding, nearly all on metals, had a median error of 26% (0.53 eV; always guessing the measured median gives 15%), too strong in 21 of 26, with the right sign in 48 of 62 changes over 0.1 eV. Whether the flat cluster of six is the lower gave the observed wetting in 50 of 59 pairs, and wrongly said 'wets' in 9 and 'does not wet' in 0, while guessing that metals alone are wetted gets 50. No nitride, silica or passivated face was among these. A search of twice the effort from another seed, on 25 random pairs of this sort, ended over 0.1 eV lower for 8 of 129 structures and as much higher for 1 (by at most 1.2 eV, or 11% of that one's binding against free atoms). It found 6 forms that the first hadn't, and missed 3. With a denser mesh (and a metal one layer thicker) or a wider sheet, the binding per atom of 12 clusters of four against free atoms moved by at most 0.09 eV (2%). Heaped less flat moved by at most 0.11 eV (10% of its mean size), but for one case whose new search missed the lowest heap, by 2.0 eV.", "doubts": ["Some of these results are doubtful; see the notes after them."], "note": "Its flat form's atoms differ in height by 1.0 Å, so that form isn't a level layer.", "energies_eV": {"heaped less flat, for the whole cluster (positive if flat is lower)": {"r²SCAN+rVV10": -0.17}, "binding per atom, against lone adatoms": {"r²SCAN+rVV10": 1.45, "rev-vdW-DF2": 1.38}, "binding of the last atom, against a lone adatom": {"r²SCAN+rVV10": 1.94, "rev-vdW-DF2": 1.69}, "energy per atom over the bulk metal": {"r²SCAN+rVV10": 1.94, "rev-vdW-DF2": 1.71}, "binding per atom, against free atoms": {"r²SCAN+rVV10": 2.19, "rev-vdW-DF2": 1.88}, "binding against two clusters, of 3 and 2 atoms": {"r²SCAN+rVV10": 1.99, "rev-vdW-DF2": 1.6}}, "agreement_on_the_sign": {"binding per atom, against lone adatoms": "all 2 methods agree"}, "changes_of_form": ["In rev-vdW-DF2 the flat cluster became heaped.", "In PBEsol the heaped cluster reacted with the surface."], "reacted_over_the_lowest_intact_in_r²SCAN+rVV10_eV": -1.38, "structures_in_r²SCAN+rVV10": {"surface_cell_ang": [[10.65, 0.0], [-5.33, 9.22]], "flat": {"shape": "three-dimensional", "raised_atoms": 0, "distances_between_neighbours_ang": [2.32, 2.32, 2.32, 2.33, 2.33, 2.34, 2.43], "each_atom's_nearest_in_the_slab_ang": ["H 1.58, Si 2.37", "H 1.58, Si 2.39", "H 2.01", "H 1.64, Si 2.71", "H 1.67"], "heights_over_the_clean_slab's_highest_atom_but_H_ang": [2.36, 2.37, 3.38, 2.53, 2.64], "largest_move_of_a_slab_atom_but_H_ang": 0.09, "bader_charge_e": 0.09, "atoms'_Hirshfeld_moments_muB": [0.1, 0.1, 0.3, 0.1, 0.1], "moment_of_the_cell_muB": 1.0, "highest_filled_and_lowest_empty_level_on_the_mesh_from_the_vacuum_eV": [-4.3, -3.86], "binding_within_the_cluster_lifted_off_and_frozen_eV": 9.14, "binding_of_that_frozen_cluster_to_the_slab_eV": 1.66, "distance_to_its_periodic_image_ang": 6.7, "atoms_from_its_middle_ang": ["Cu 1.21 -1.20 -0.30", "Cu 1.18 1.22 -0.28", "Cu -0.51 -0.02 0.72", "Cu -0.93 -2.14 -0.13", "Cu -0.95 2.14 -0.01"], "nearest_slab_atoms_ang": ["H 2.13 2.12 -1.17", "H 2.15 -2.13 -1.17", "H -1.24 -3.38 -1.16", "H -1.21 3.34 -1.15", "H -1.29 0.02 -1.13", "Si 1.66 -1.56 -2.59", "Si 1.65 1.58 -2.60", "Si -1.06 -3.08 -2.67", "Si -1.06 3.10 -2.67", "H -3.69 -1.55 -1.16", "H -3.69 1.56 -1.16", "C 0.74 0.01 -3.18", "Si -1.07 0.01 -2.62", "C -1.93 -1.54 -3.27"]}, "heaped": {"shape": "three-dimensional", "raised_atoms": 2, "distances_between_neighbours_ang": [2.31, 2.32, 2.32, 2.32, 2.36, 2.36, 2.39], "each_atom's_nearest_in_the_slab_ang": ["H 1.57, Si 2.28", "H 3.48", "H 3.39", "H 1.71, H 1.78, Si 2.68, Si 2.77", "H 1.70, H 1.80, Si 2.69, Si 2.80"], "heights_over_the_clean_slab's_highest_atom_but_H_ang": [2.47, 4.32, 4.31, 2.2, 2.22], "largest_move_of_a_slab_atom_but_H_ang": 0.18, "bader_charge_e": 0.21, "atoms'_Hirshfeld_moments_muB": [-0.2, -0.1, -0.1, -0.1, 0.0], "moment_of_the_cell_muB": -1.0, "highest_filled_and_lowest_empty_level_on_the_mesh_from_the_vacuum_eV": [-4.15, -3.72], "binding_within_the_cluster_lifted_off_and_frozen_eV": 9.07, "binding_of_that_frozen_cluster_to_the_slab_eV": 1.9, "distance_to_its_periodic_image_ang": 7.4, "atoms_from_its_middle_ang": ["Cu 0.38 0.60 -0.64", "Cu -1.01 0.73 1.22", "Cu 0.93 -0.67 1.21", "Cu -1.95 0.71 -0.90", "Cu 1.65 -1.37 -0.88"], "nearest_slab_atoms_ang": ["H 0.98 1.69 -1.60", "H 3.15 -1.03 -1.60", "H -2.44 2.19 -1.60", "H -2.38 -0.88 -1.58", "H 0.46 -2.52 -1.59", "Si 0.39 0.64 -2.92", "Si -2.30 2.14 -3.14", "Si 3.03 -0.94 -3.14", "Si -2.29 -0.91 -3.13", "Si 0.38 -2.46 -3.12", "H 3.02 -3.98 -1.62", "H -4.92 0.61 -1.62", "C -3.19 0.61 -3.75", "C 2.15 -2.47 -3.75", "H 3.17 2.16 -1.59", "H 0.31 3.82 -1.59"]}, "reacted": {"shape": "three-dimensional", "distances_between_neighbours_ang": [2.3, 2.31, 2.39, 2.4, 2.4, 2.4, 2.43, 2.46, 2.47], "each_atom's_nearest_in_the_slab_ang": ["H 1.73, Si 2.60, Si 2.81", "H 1.68, H 1.74, Si 2.46, Si 2.76", "H 1.77, Si 2.51, Si 2.78", "H 1.60", "H 2.50"], "heights_over_the_clean_slab's_highest_atom_but_H_ang": [2.28, 2.18, 2.22, 4.12, 3.78], "slab_bonds_parted": {"H–Si": 1}, "largest_move_of_a_slab_atom_but_H_ang": 0.14, "bader_charge_e": 0.56, "atoms'_Hirshfeld_moments_muB": [-0.2, -0.1, -0.2, -0.1, -0.1], "moment_of_the_cell_muB": -1.0, "highest_filled_and_lowest_empty_level_on_the_mesh_from_the_vacuum_eV": [-3.78, -3.51], "distance_to_its_periodic_image_ang": 7.8, "atoms_from_its_middle_ang": ["Cu 1.21 0.39 -0.63", "Cu 0.13 -1.81 -0.74", "Cu -1.22 0.26 -0.70", "Cu 0.00 -0.56 1.20", "Cu -0.12 1.71 0.86"], "nearest_slab_atoms_ang": ["H 0.03 -2.13 0.91", "H 2.61 1.07 -1.38", "H 0.01 -3.42 -1.39", "H -2.63 1.07 -1.38", "Si 0.00 -0.45 -2.78", "H 0.00 2.70 -1.43", "H 2.69 -1.97 -1.43", "Si 0.00 -3.46 -2.94", "Si -2.64 1.09 -2.93", "H -2.68 -2.01 -1.43", "Si 2.65 1.09 -2.94", "C -0.87 1.11 -3.53", "C -0.90 -1.96 -3.56", "C 1.78 -0.44 -3.55", "Si 2.68 -1.96 -2.92"]}}, "lone_adatom": {"binding_against_the_free_atom_eV": {"PBEsol": 1.19, "rev-vdW-DF2": 0.5}, "in_r²SCAN+rVV10": {"each_atom's_nearest_in_the_slab_ang": ["H 1.85, H 1.85, H 1.85"], "heights_over_the_clean_slab's_highest_atom_but_H_ang": [2.26], "largest_move_of_a_slab_atom_but_H_ang": 0.01, "bader_charge_e": 0.08, "atoms'_Hirshfeld_moments_muB": [0.6], "moment_of_the_cell_muB": 1.0, "highest_filled_and_lowest_empty_level_on_the_mesh_from_the_vacuum_eV": [-3.99, -3.72]}}, "free_atom's_unpaired_electrons": {"r²SCAN+rVV10": 1.0, "PBEsol": 1.0, "rev-vdW-DF2": 1.0, "HSE06+D3(BJ)": 1.0}, "bulk_metal_cohesive_energy_eV": {"r²SCAN+rVV10": 4.14, "PBEsol": 4.08, "rev-vdW-DF2": 3.6}, "clean_slab_in_r²SCAN+rVV10": {"band_edges_from_the_vacuum_on_a_3x3_mesh_through_Gamma_eV": [-6.13, -3.29]}, "other_runs": "Those of the lone adatom, the clean slab and the other references are in this pair's record of two atoms, and each smaller cluster's in its own.", "notes_on_the_results": {"doubts": ["With 2, 3, 4 and 5 Cu a reacted structure lies lower in r²SCAN+rVV10, so the intact ones that the energies use are only metastable.", "The program questioned the state or energy of the flat cluster in rev-vdW-DF2 (unconfirmed_state)."]}, "run_times": ["relaxations with a learned potential, and not DFT, 5 runs (125 atoms): 1 to 24 s each on one shared H100.", "search for a cluster's structures on the learned potential PET-MAD-S v1.6.0 (125 atoms): 806 s on 8 vCPUs (AMD EPYC).", "search for a cluster's structures on the learned potential PET-OMat-S v1.0.0 (125 atoms): 660 s on 8 vCPUs (AMD EPYC).", "r²SCAN+rVV10 points of a first look at a cluster, in the DFT code, 9 runs (125 atoms): 59 to 217 s each on 8 vCPUs (AMD EPYC, Intel Xeon).", "r²SCAN+rVV10 points of a first look at a cluster (first steps chosen on PET-MAD-S v1.6.0, corrected to them), in the DFT code, 6 runs (125 atoms): 92 to 385 s each on 8 vCPUs (AMD EPYC, Intel Xeon).", "r²SCAN+rVV10 points of a first look at a cluster (first steps chosen on PET-OMat-S v1.0.0, corrected to them), in the DFT code, 6 runs (125 atoms): 94 to 229 s each on 8 vCPUs (AMD EPYC, Intel Xeon).", "r²SCAN+rVV10 points that relax a cluster (first steps chosen on PET-OMat-S v1.0.0, corrected to them), in the DFT code, 3 runs (125 atoms): 54 to 408 s each on 8 vCPUs (AMD EPYC, Intel Xeon).", "r²SCAN+rVV10 points that relax a cluster (first steps chosen on PET-MAD-S v1.6.0, corrected to them), in the DFT code, 3 runs (125 atoms): 47 to 137 s each on 8 vCPUs (AMD EPYC).", "r²SCAN+rVV10 points that relax a cluster, in the DFT code, 3 runs (125 atoms): 123 to 499 s each on 8 vCPUs (AMD EPYC, Intel Xeon).", "r²SCAN+rVV10 points that relax a cluster, with the search for lower states, in the DFT code (125 atoms): 424 s on 16 vCPUs (Intel Xeon).", "r²SCAN+rVV10 points that relax a cluster, with the search for lower states (first steps chosen on PET-OMat-S v1.0.0, corrected to them), in the DFT code (125 atoms): 282 s on 16 vCPUs (Intel Xeon).", "r²SCAN+rVV10 points that relax a cluster, with the search for lower states (first steps chosen on PET-MAD-S v1.6.0, corrected to them), in the DFT code, 2 runs (125 atoms): 453 to 493 s each on 16 vCPUs (Intel Xeon).", "PBEsol points that relax a cluster, with the search for lower states, in the DFT code (125 atoms): 403 s on 16 vCPUs (Intel Xeon).", "rev-vdW-DF2 points that relax a cluster, with the search for lower states, in the DFT code, 2 runs (125 atoms): 536 to 668 s each on 16 vCPUs (Intel Xeon).", "r²SCAN+rVV10 single points of a cluster lifted off its slab, with the search for lower states, in the DFT code, 2 runs (5 atoms): 122 to 137 s each on 8 vCPUs (Intel Xeon).", "PBEsol points that relax a cluster, with the search for lower states (first steps chosen on PET-MAD-S v1.6.0, corrected to them), in the DFT code (125 atoms): 499 s on 16 vCPUs (Intel Xeon).", "rev-vdW-DF2 points that relax a cluster, with the search for lower states (first steps chosen on PET-MAD-S v1.6.0, corrected to them), in the DFT code (125 atoms): 286 s on 16 vCPUs (Intel Xeon)."]}